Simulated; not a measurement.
{"property": "how strain changes a point defect's energies", "host": "zircon-type HfSiO4", "formula": "HfSiO4", "defect": "F on a site of O paired with an interstitial H", "symbol": "F_O–H_i", "method": "Plane-wave PAW DFT, in a supercell of 180 sites with one k-point away from Γ, Gaussian smearing of 0.01 eV and no symmetry, at 0 K and without vibrations, dispersion or spin–orbit coupling. Each charge starts from its own lowest site, structure and spin, which a search of many sites, rebonded shapes and random moves had found in r²SCAN and HSE06, without strain and with an older build. HSE06 relaxed the atoms to 0.005 eV/Å without strain, and to 0.01 at each strain of the series. DD-r²SCAN and r²SCAN each moved the atoms again, without strain. Each method has its own lattice and elastic constants, and its cutoff's middle is 510 eV in HSE06, 570 eV in DD-r²SCAN and 570 eV in r²SCAN. DD-r²SCAN is a dielectric-dependent global hybrid on r²SCAN, whose 26.9% of exact exchange is the inverse of r²SCAN's optical permittivity. Each relaxed cell was searched for lower electronic states. A strained one starts from the unstrained structure and magnetic order, so another form may come lower under strain. Dipoles come from the stress less the perfect supercell's, averaged over the defect's own symmetry. Charged formation energies have Kumagai and Oba's correction, with r²SCAN's static permittivity and its slope in the strain. Their dipoles take the band edge's own slope, in place of the program's estimated offset.", "known_error": "Against measurements, and as a share of their mean size, HSE06 missed the volumes of 12 dopants in Si, Ge, GaAs and diamond by 20% on average, the pressure shifts of 16 levels in Si, Ge, GaAs and InP by 19%, and the traceless dipoles of 6 defects in Si and diamond by 26%, with every clear sign right. Most of those levels' shifts are largely the band's own. No other host was checked, and so no oxide or nitride.", "definitions": "Strain and stress are positive in tension. The conventional cell's a lies along x and its b in the plane of x and y, and tensors are listed as xx, yy, zz, yz, xz and xy. The elastic dipole is minus the formation energy's slope in the strain, with the atoms' chemical potentials fixed. The relaxation volume is that energy's slope in the pressure, where 1 Å³ is 6.24 meV/GPa. It's the crystal's change of volume at a fixed number of sites. An atom's listed neighbours are only its nearest, and may leave out bonds that are over about a tenth longer. A charged defect's values depend on where its electrons go, and have the Fermi level tied to the valence band's top unless they name the conduction band. Where a strain splits either edge, dipoles and slopes take its mean, while the series takes the highest valence state and the lowest conduction one. Under biaxial strain the crystal is a film on the named plane with a free face, and under uniaxial stress a bar along the named direction with free sides, both by linear elasticity. Slopes are for the printed orientation under each equivalent plane or direction. The series takes at each sign the one that lowers the energy most, as if the defect could turn. Each charge is oriented and turned by itself, so the difference of two charges' printed slopes needn't be a level's. The values hold only for the printed form and its copies under the host's symmetry. Any form on an unlike site or along an unlike bond wasn't strained, though it can lie close in energy and have slopes of the other sign.", "notes": ["At the charge +2: In the search this pair lay above its separated parts at every Fermi level, so it isn't bound, and would last only while they can't move.", "By the search it can also take the charge -4 and -2, at which it wasn't strained."], "host_crystal": {"space_group": "I4_1/amd", "a_b_c_Å": {"HSE06": [6.591, 6.591, 5.958], "DD-r²SCAN": [6.552, 6.552, 5.937], "r²SCAN": [6.581, 6.581, 5.971]}, "volume_per_atom_Å3": {"HSE06": 10.78, "DD-r²SCAN": 10.62, "r²SCAN": 10.78}, "bulk_modulus_GPa": {"HSE06": 231, "DD-r²SCAN": 248, "r²SCAN": 235}, "elastic_constants_in_HSE06_GPa": {"C11": 438, "C12": 66, "C13": 155, "C33": 507, "C44": 116, "C66": 53}, "band_gap_eV": {"HSE06": 7.24, "DD-r²SCAN": 8.67, "r²SCAN": 5.99}, "gap_under_pressure_meV_per_GPa": {"HSE06": 24.6, "DD-r²SCAN": 24.3, "r²SCAN": 24.8}, "dipole_to_add_per_unit_charge_for_the_conduction_band_in_HSE06_eV": [5.8, 5.8, 5.3, 0.0, 0.0, 0.0]}, "states": [{"charge": 2, "net_spin_μB": 0, "structure_in_HSE06": {"point_group_within_0.1_Å": "1", "in_words": "One F has 1 Si at 1.67 Å and 1 Hf at 2.30 Å, and lies 0.19 Å from a site of O, which in the perfect crystal has 3 neighbours at a mean 2.00 Å. One H lies between the sites, with 1 O at 0.99 Å. The host's other largest moves are O by 0.38 Å.", "nearest_atoms_Å": ["H -0.99 0.04 0.75", "F 1.00 -0.04 -0.75", "O -1.06 -0.94 0.74", "Si 0.94 -1.40 -1.72", "Hf 0.96 2.18 -0.17"]}, "Bader_charges_and_volumes_in_HSE06": "F -0.88 e and 11.5 Å³; H +0.64 e and 1.3 Å³; the perfect host's Hf +2.85 e and 9.4 Å³; the perfect host's O -1.54 e and 13.1 Å³; the perfect host's Si +3.30 e and 2.8 Å³", "elastic_dipole_eV": {"HSE06": [4.8, 5.0, 6.8, -2.1, -0.6, -0.6], "DD-r²SCAN": [4.8, 4.9, 6.4, -2.2, -0.6, -0.7], "r²SCAN": [4.7, 4.7, 6.1, -2.0, -0.6, -0.6]}, "relaxation_volume_Å3": {"HSE06": 3.7, "DD-r²SCAN": 3.4, "r²SCAN": 3.4}, "relaxation_volume_with_the_Fermi_level_at_the_conduction_band_Å3": {"HSE06": 11.6, "DD-r²SCAN": 11.2, "r²SCAN": 11.4}, "slopes_of_the_formation_energy": {"meV_per_%_of_biaxial_strain": {"(0 0 1)": {"HSE06": -56, "DD-r²SCAN": -58, "r²SCAN": -56}}, "meV_per_%_of_strain_under_uniaxial_stress": {"[1 0 0]": {"HSE06": -26, "DD-r²SCAN": -27, "r²SCAN": -26}, "[0 1 0]": {"HSE06": -28, "DD-r²SCAN": -28, "r²SCAN": -27}}}}, {"charge": 0, "net_spin_μB": 0, "structure_in_HSE06": {"point_group_within_0.1_Å": "1", "in_words": "One H lies between the sites, with 1 Si at 1.46 Å. One F has 1 H at 2.02 Å, 1 Si at 2.10 Å, 2 Hf at 2.18 to 2.25 Å and 2 O at 2.35 to 2.42 Å, and lies 0.73 Å from a site of O, which in the perfect crystal has 3 neighbours at a mean 2.00 Å. The host's other largest moves are O by 0.43 Å.", "nearest_atoms_Å": ["H -0.10 -0.88 0.48", "F 0.10 0.88 -0.48", "Si -1.19 -0.01 0.91", "Hf 2.17 0.22 -0.68", "O -1.57 -1.06 2.12", "Hf -1.21 0.24 -2.20", "O 0.90 0.15 -2.57", "O -1.31 2.33 -1.81"]}, "Bader_charges_and_volumes_in_HSE06": "H -0.70 e and 6.9 Å³; F -0.83 e and 10.2 Å³", "elastic_dipole_eV": {"HSE06": [3.4, 1.6, 7.4, -4.7, -2.5, 0.7], "DD-r²SCAN": [2.9, 1.5, 7.3, -4.9, -2.4, 0.6], "r²SCAN": [2.9, 1.6, 6.9, -4.7, -2.3, 0.7]}, "relaxation_volume_Å3": {"HSE06": 2.5, "DD-r²SCAN": 2.2, "r²SCAN": 2.3}, "slopes_of_the_formation_energy": {"meV_per_%_of_biaxial_strain": {"(0 0 1)": {"HSE06": -5, "DD-r²SCAN": 0, "r²SCAN": -2}}, "meV_per_%_of_strain_under_uniaxial_stress": {"[1 0 0]": {"HSE06": -11, "DD-r²SCAN": -7, "r²SCAN": -8}, "[0 1 0]": {"HSE06": 7, "DD-r²SCAN": 7, "r²SCAN": 6}}}}], "levels": [{"transition": "(+2/0)", "above_the_valence_band_eV": {"HSE06": 3.95, "DD-r²SCAN": 4.71, "r²SCAN": 3.05}, "growth_of_its_distance_from_the_valence_band_meV_per_GPa": {"HSE06": -4, "DD-r²SCAN": -4, "r²SCAN": -4}, "growth_of_its_distance_from_the_conduction_band_meV_per_GPa": {"HSE06": 28, "DD-r²SCAN": 28, "r²SCAN": 28}}], "agreement_of_the_methods": "Each of the defect's volumes and slopes has 3 methods. Of the 8 that aren't close to zero, they agree on every sign, and their range is a median 4% of the largest size. They agree on the order of the charges' volumes.", "series_in_HSE06": {"hydrostatic_pressure": {"volume_change_%": [-1.5, 0.0, 1.5], "pressure_GPa": [3.61, 0.0, -3.33], "band_gap_eV": [7.323, 7.238, 7.152], "charge_+2": {"change_in_formation_energy_meV": [81, 0, -81], "the_same_at_the_conduction_band_meV": [250, 0, -253], "mean_distance_from_F_to_its_1_nearest_Si_Å": [1.667, 1.67, 1.673], "mean_distance_from_H_to_its_1_nearest_O_Å": [0.991, 0.988, 0.986]}, "charge_0": {"change_in_formation_energy_meV": [46, 0, -61], "mean_distance_from_H_to_its_1_nearest_Si_Å": [1.459, 1.455, 1.453], "mean_distance_from_F_to_its_1_nearest_H_Å": [2.017, 2.015, 2.012]}, "(+2/0)_above_the_valence_band_eV": [3.934, 3.961]}, "biaxial_strain_on_(0 0 1)": {"strain_%": [-2.0, -1.0, 0.0, 1.0, 2.0], "stress_GPa": [-9.11, -4.33, 0.0, 3.88, 7.31], "volume_change_per_unit_strain": 1.39, "band_gap_eV": [7.374, 7.32, 7.238, 7.15, 7.062], "rise_of_the_valence_top_beyond_its_mean_slope_meV": [-2, 1, 0, 5, 11], "charge_+2": {"change_in_formation_energy_meV": [106, 60, 0, -49, -97], "the_same_at_the_conduction_band_meV": [378, 223, 0, -226, -450], "mean_distance_from_F_to_its_1_nearest_Si_Å": [1.665, 1.668, 1.67, 1.671, 1.671], "mean_distance_from_H_to_its_1_nearest_O_Å": [0.996, 0.992, 0.988, 0.985, 0.983]}, "charge_0": {"change_in_formation_energy_meV": [-9, 0, 0, -9, -25], "mean_distance_from_H_to_its_1_nearest_Si_Å": [1.454, 1.454, 1.455, 1.457, 1.458], "mean_distance_from_F_to_its_1_nearest_H_Å": [2.017, 2.016, 2.015, 2.016, 2.019]}}, "uniaxial_stress_along_[1 0 0]_unless_another_is_named": {"strain_%": [-1.0, 0.0, 1.0], "stress_GPa": [-4.05, 0.0, 3.74], "volume_change_per_unit_strain": 0.66, "band_gap_eV": [7.277, 7.238, 7.197], "charge_+2": {"direction": ["[1 0 0]", null, "[0 1 0]"], "change_in_formation_energy_meV": [25, 0, -28], "the_same_at_the_conduction_band_meV": [102, 0, -110], "mean_distance_from_F_to_its_1_nearest_Si_Å": [1.667, 1.67, 1.668], "mean_distance_from_H_to_its_1_nearest_O_Å": [0.989, 0.988, 0.986]}, "charge_0": {"direction": ["[0 1 0]", null, "[1 0 0]"], "change_in_formation_energy_meV": [-9, 0, -14], "mean_distance_from_H_to_its_1_nearest_Si_Å": [1.453, 1.455, 1.454], "mean_distance_from_F_to_its_1_nearest_H_Å": [2.012, 2.015, 2.012]}}}, "run_times": ["HSE06 relaxation and search for lower states of the perfect supercell, in the DFT code (180 atoms): 38 s on one H200.", "HSE06 relaxation and search for lower states, in the DFT code, 2 runs (181 atoms): 2,141 to 2,687 s each on 16 vCPUs (AMD EPYC 9755, Intel Xeon).", "HSE06 relaxations and searches for lower states under strain of the perfect supercell, in the DFT code, 4 runs (180 atoms): 69 to 143 s each on one H200.", "HSE06 relaxations and searches for lower states under strain, in the DFT code, 2 runs (181 atoms): 11,700 to 17,812 s each on 16 vCPUs (AMD EPYC, Intel Xeon).", "DD-r²SCAN relaxation and search for lower states of the perfect supercell, in the DFT code (180 atoms): 55 s on one H200.", "DD-r²SCAN relaxation and search for lower states, in the DFT code, 2 runs (181 atoms): 66 to 90 s each on one H100.", "r²SCAN relaxation and search for lower states of the perfect supercell, in the DFT code (180 atoms): 201 s on 16 vCPUs (AMD EPYC).", "r²SCAN relaxation and search for lower states, in the DFT code, 2 runs (181 atoms): 165 to 336 s each on 16 vCPUs (AMD EPYC, Intel Xeon)."]}